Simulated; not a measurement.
{"film": "amorphous In–Zn oxide (In:Zn = 1:1)", "defect": "an added N₂ molecule", "series": "N₂ molecules in amorphous In–Zn oxide (In:Zn = 1:1), from site to site", "method": "Plane-wave PAW DFT in our DFT code, at the one k-point (¼, ¼, ¼) and at the film's own fixed lattice. r²SCAN found the structures, with the middle of a smooth cutoff at 330 eV in the searches and then at 540 eV. HSE06, DD-PBE0 and HISS are single points at those structures, at 510 eV. DD-PBE0 has 1/ε∞ = 0.248 of exact exchange, by the film's calculated ε∞, and HISS is a double range-separated hybrid. An even number of electrons was relaxed without spin, and then tested for a lower magnetic state in r²SCAN, but not in the hybrids. \"HSE06, relaxed\" is no single point, but has each structure converged again in HSE06. At each charge DFT relaxed starting structures about the site. Where a first round of those gave a form of the wanted sort, with an even number of electrons, a learned potential proposed more. The lowest form of that sort was taken, which needn't be the lowest in the cell. Where hops were searched, it then settled, step by step, into any lower minimum that it reaches with its charge kept, either over less than 0.2 eV or, if that minimum is no hop away, by a way no higher than its lowest hop. The film wasn't annealed about it. Only whole, neutral N₂ was searched. The first starts lay within about 3.5 Å of the chosen O, and were followed wherever they relaxed to. No dispersion correction was added, which would lower a molecule's energy in the film. Its turning and rattling are treated as harmonic vibrations, which is crude in a wide void. A formation energy counts from the free molecule at rest. The edges are from a 2×2×2 mesh through Γ. Electrons that spread over more than a quarter of the atoms are the band's, and give no value. Atoms' charges and spins, lengths and harmonic wavenumbers are r²SCAN's, the last with all but the defect's own atoms held. A free energy adds the ideal gases, those atoms' modes and an O₂'s spin states, less the chosen O's three modes for each O of the film that those atoms include or replace, and no other change in the film's vibrations or edges. To see whether the glass itself had relaxed, each of r²SCAN's forms was undone and relaxed, which can miss a gain. A form one hop away wasn't, and may include one. It's the end of a hop that was recorded, and others may end lower. In, Ga and Zn count as bonded to O, F or N within 2.65, 2.35 and 2.5 Å, and to Cl within 0.35 more. Two anions are bonded within 2.1 Å, or 2.3 with Cl. A metal's count of O leaves out an added O₂. Its bond to O is broken or made if it passes that length by 0.15 Å on both sides. Coordinates are in Å from the middle of the defect's anions, or from the O that has most of a lone hole, as are a form's distances to the chosen site and to other forms. The film's change leaves out any atom that is added or taken out, with its bonds.", "film's_making": "The film is modelled by 7 cubic, periodic and stoichiometric cells of 162 atoms, with no surface and no hydrogen of their own. A learned potential cooled each from a melt, at 10 K/ps from 1,900 to 700 K, at no pressure. 5 more of this film's cells were dropped for beginning to crystallise. r²SCAN relaxed the cells to zero pressure, though a cube keeps a shear stress of about 1 GPa, and aged them: it put a vacancy (neutral, and +2) or a proton at each O, or a hydride beside each metal atom, relaxed, undid that and relaxed again, and kept any form that was over 0.04 eV lower with no O–O or metal–metal bond. A wider search can still find lower ones. A sputtered or ALD film isn't made so, and its structure may differ.", "known_errors": "At 30 sites of ten such defects in three compositions, r²SCAN's search was repeated with up to twice the starts and other random shakes. Of their 55 forms, 51 kept their energy within 0.05 eV. The other four differed by 0.3 to 0.5 eV (20 to 35% of r²SCAN's mean gap), two each way, so a search can miss a lower form. In cells four times as large, relaxed again in r²SCAN at the lower cutoff and with no new search, 55 formation energies moved by 0.13 eV, and 39 levels by 0.12 (root mean squares; both about 9% of that gap). Those of charged added O, of two holes and of two trapped electrons moved by up to 0.5. At the same structures, 16 r²SCAN levels differed in VASP by 0.04 eV, and 47 formation energies by 0.08 (root mean squares; 3 and 6% of that gap).", "lab_check": "No energy or level of this defect in an amorphous film was compared with a measurement, so those and their trends with composition are unchecked.", "cell": {"atoms": "In36 Zn36 O90", "side_Å": 12.76, "film's_density_g/cm³": 6.32}, "site": "cell 4, site 96, an O that was chosen beside its cell's widest void", "cell's_gap_eV": {"r²SCAN": 0.91, "HSE06": 1.94, "DD-PBE0": 2.61, "HISS": 2.85, "HSE06, relaxed": 2.01}, "charges": [{"charge": "0", "starting_structures": "27", "it_is": "an N₂ molecule", "bonds": ["N–N at 1.098 Å"], "its_anions": [{"atom": "N", "its_metals_(and_how_many_O_each_has)": "Zn at 2.36 Å (4 O)", "Bader_charge_e": -0.07}, {"atom": "N", "its_metals_(and_how_many_O_each_has)": "Zn at 2.37 Å (4 O)", "Bader_charge_e": -0.08}], "from_the_chosen_site_Å": 2.34, "film's_change": {"furthest_move": "O by 0.56 Å", "move_over_0.5_Å": "1 O", "bonds_broken": "1 Zn–O", "bonds_made": "1 Zn–O"}, "atoms_within_3.5_Å_xyz": "N -0.33 0.33 0.29; N 0.33 -0.33 -0.29; O -1.98 -1.54 -0.52; O 1.80 -0.31 1.91; Zn -2.36 -0.48 1.17; In 2.25 1.33 0.67; O -1.81 1.68 -1.34; Zn 0.53 -1.76 2.15; Zn 1.87 -0.84 -2.01; O 0.65 2.62 1.15; O 0.94 0.93 -2.62; Zn -0.49 -2.77 -0.94; Zn -2.52 -0.11 -1.63; O 0.27 -1.94 -2.52; O 3.13 -0.24 -0.63; O -1.39 -1.42 2.57; O 0.48 -3.14 0.77; In -1.66 2.85 0.49; O -2.86 1.34 1.38", "its_own_atoms'_wavenumbers_cm⁻¹": [2330, 308, 246, 198, 188, 139], "formation_energy_eV": {"r²SCAN": 1.7, "HSE06": 2.21, "DD-PBE0": 2.19, "HISS": 2.17, "HSE06, relaxed": 2.18}, "to_add_for_a_free_energy_eV": {"against": "1 bar of N₂", "100 °C": 0.62}}], "note_on_the_runs": "A run of rough relaxations has up to four, with the time of all and the steps of the longest.", "run_times": ["rough r²SCAN relaxations of a search, in our DFT code, 8 runs (162 to 164 atoms): 76 to 678 s each on 4 vCPUs (AMD EPYC, Intel Xeon).", "relaxations with a learned potential, and not DFT (164 atoms): 8 s on one shared H100.", "r²SCAN relaxation and single point, in our DFT code (164 atoms): 335 s on 8 vCPUs (AMD EPYC 9755).", "single points in HSE06, DD-PBE0, HISS, with the search for lower states, in our DFT code (164 atoms): 53 s on one H100.", "HSE06 relaxation and single point, in our DFT code (164 atoms): 25 s on one H100.", "r²SCAN force constants by finite differences, in our DFT code, 2 runs (162 to 164 atoms): 419 to 576 s each on 8 vCPUs (AMD EPYC 9755).", "the molecule N₂ in each method, with its modes, in our DFT code (2 atoms): 198 s on 8 vCPUs (Intel Xeon).", "rough r²SCAN relaxations of a search, in our DFT code (162 atoms): 11 s on one H200.", "r²SCAN relaxation and single point, in our DFT code (162 atoms): 17 s on one H200.", "single points in HSE06, DD-PBE0, HISS, with the search for lower states, in our DFT code (162 atoms): 47 s on one H200.", "HSE06 relaxation and single point, in our DFT code (162 atoms): 29 s on one H200.", "single points in r²SCAN, HSE06, DD-PBE0, HISS, with the search for lower states, in our DFT code (162 atoms): 127 s on one H200.", "single points in HSE06, with the search for lower states, in our DFT code (162 atoms): 40 s on one H200."]}